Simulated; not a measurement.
{"formula": "Hf6RhSe2", "space_group": "P-62m", "property": "Bader charges", "method": {"name": "r²SCAN, with Bader's analysis of the density", "program": "our DFT code", "known_error": "In our tests on over 100 crystals, our DFT code's and VASP's mean charges of an element differed by 0.01 e in the median, and by about 0.3 e at most, in perchlorates, where our DFT code's match a calculation with all the electrons."}, "notes": ["Sites are numbered by element in the order of the structure's list, and are given only where an element's atoms differ by 0.05 e or more.", "A Bader charge is not an oxidation state: in a salt it's usually smaller, and in an alloy it also counts how the atoms share the space.", "Our own script averages the atoms' charges, and gives any maximum of the density on a bond between two like atoms of a non-metal or metalloid to those atoms.", "Electrons between the atoms, as in an electride, count as an atom's unless the density has a maximum there.", "The values leave out spin–orbit coupling."], "values": {"mean_charges_e": {"Hf": 0.92, "Rh": -2.26, "Se": -1.63}, "charges_of_unlike_sites_e": {"Hf1": 0.83, "Hf2": 1.01}, "mean_basin_volumes_Å3": {"Hf": 17.2, "Rh": 23.0, "Se": 23.4}}, "structure": {"cell": {"a": 7.518, "c": 3.538}, "sites": [["Hf", "3f", 0.4119, 0, 0], ["Hf", "3g", 0.7452, 0, 0.5], ["Rh", "1a", 0, 0, 0], ["Se", "2d", "1/3", "2/3", 0.5]], "relaxed_in": "r²SCAN", "starting_structure": "a guess, made by putting other elements into a structure that a learned potential had relaxed, and scaling its cell"}, "ground_state": {"method": "r²SCAN", "program": "our DFT code", "energy_above_hull_meV_per_atom": 116, "magnetic_order": "none"}, "run_times": {"this_property": ["Our DFT code, r²SCAN single point with Bader charges (9 atoms, 686 k-points): 91 s on 4 vCPUs (Intel Xeon)."]}}